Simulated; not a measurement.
{"reaction": "Rh(hfac)(CO)2 + NH3 → RhH(hfac)(NH2)(CO)2", "what": "Oxidative addition in the gas: the metal inserts into the N–H bond of NH3.", "abbreviations": {"hfac": "hexafluoroacetylacetonate, C5HO2F6"}, "about": "One reaction of two uncharged molecules in the gas. The first is a precursor for atomic layer or chemical vapour deposition, a fragment of one or the product of its earlier exchanges, and the other a co-reactant, etchant, by-product or radical that it may meet. Such reactions run where doses overlap, and are only analogues of those on a surface. The reaction was listed by rule, so the same pair may react faster in another way, and its molecules may never have been made. Each is taken as a monomer, though some, such as BH3 and many of Al's, dimerise. Formulas show which atoms are joined, and no multiple bonds.", "method": {"program": "PySCF 2.15.1, in Gaussian basis sets with density fitting. Elements beyond Kr have scalar-relativistic core potentials, and lighter ones no relativity.", "search": "The learned potential OrbMol-v2 searched each molecule's shapes, conformers and spins. It sought the path from random guesses with the bonds half made, and by drawing the free molecules together, and followed each saddle down on both sides. Isomers of one complex are taken to interconvert freely.", "structures": "The lowest few forms of each molecule and the lowest path's saddles were relaxed in ωB97X-D3(BJ), in def2-TZVP with def2-SVP on C and H. So were that path's intermediates, and the reactants' complex and the deepest one where the potential binds them by over 34 kJ/mol, in one whole spin. That functional also gave the harmonic vibrations (by finite differences), the dipoles, the Mayer bond orders and the Hirshfeld charges, whose free atoms are spherical, spin-restricted Hartree–Fock ones.", "energies": "Single points on those structures in def2-TZVPD, with no counterpoise correction. ωB97M-V is the main method, and each molecule has the spin that is lowest in it. Open shells are unrestricted, and so is a singlet saddle, pair's complex or molecule with a partly filled d shell, where ωB97X-D3(BJ) finds that lower. Those states were tested for stability only in that functional, from which the others start. The d⁰ molecules of Cr, Ru and Os were tested too, unless a doubt says otherwise, but are taken as open shells only where all four functionals prefer that by 8 kJ/mol or more, since exact exchange favours it. Other singlet molecules are restricted and untested. r²SCAN has no exact exchange, and usually puts barriers too low. Spin–orbit coupling is left out, but for the levels of free O, OH and halogen atoms, which are from separate first-order PBE0 runs in our DFT code.", "thermal_terms": "Ideal gases at 1 bar, of rigid rotors with unscaled harmonic vibrations, each in one conformer. The entropy of modes under about 100 cm⁻¹ is damped by Grimme's formula. All the methods share these terms.", "rates": "Transition-state theory from the free reactants over each saddle, with Eckart's tunnelling. That is in series with their meeting, as hard spheres 5 Å across, and with the products' parting, by detailed balance with such a meeting (or for a single product, with its falling apart at kT/h). They're forward rates, in the limit of high pressure, with any complex in a steady state. An error of 10 kJ/mol changes one eightfold at 300 °C. The shared entropies' error can be tenfold too, and isn't in the spread."}, "known_errors": ["Against measurements on small molecules, ωB97M-V missed three of our five marks. Its reaction enthalpies are off by 7 kJ/mol on average (8%) in 27 cases with no transition metal, which passed, and by 20 (24%) in 14 with one, which missed. Its 16 rates of abstraction are off threefold on average, which passed. Its 12 other rates are off twentyfold, and their changes between like cases by 106%, which missed. The worst are its only two of transition metals: Ti(NMe2)4 with NH3 is ten million times too slow, for no known reason, and Fe(CO)4 with H2, which changes spin, 20,000 times too fast. Its 20 activation energies are off by 7 kJ/mol (42%), which missed. In that order CCSD(T), which lacks that Ti case, is off by 6%, 16%, elevenfold, eightfold and 21%. Four more cases have no calculated rate. Nearly all the rates are of silanes and germanes, and none is of Mo, W, Ru, Rh or Ir, nor of an exchange between centres, a silylation, an addition to an oxo or a transfer of O.", "In 47 random cases with a rate, most of them small, a separate search from other random starts gave one over ten times higher in 1 (2%), by 300,000 times, and over ten times lower in 2.", "DFT refines only the potential's lowest saddle for a stage, unless that fails. "], "molecules": {"Rh(hfac)(CO)2": {"spin": "singlet", "charges_e": ["Rh +0.25"], "dipole_D": 1.22, "symmetry_number": 2}, "NH3": {"spin": "singlet", "reacting_bonds": ["N–H 1.01 Å, order 1.00"], "charges_e": ["N -0.33"], "dipole_D": 1.7, "symmetry_number": 3}, "RhH(hfac)(NH2)(CO)2": {"spin": "singlet", "reacting_bonds": ["Rh–N 2.00 Å, order 0.96", "Rh–H 1.53 Å, order 0.90"], "charges_e": ["Rh +0.43"], "dipole_D": 3.99, "symmetry_number": 1}}, "the_parted_bond_in_the_product": "N–H 2.51 Å, order 0.02", "reaction_enthalpy_at_298_K_kJ_mol": {"ωB97M-V": 113.6, "PW6B95-D3(BJ)": 125.8, "PBE0-D3(BJ)": 118.0, "r²SCAN-D4": 90.5, "range": "35.3 kJ/mol, 32% of their mean size", "signs": "agree"}, "of_which_zero_point_kJ_mol": 1.9, "reaction_entropy_at_298_K_J_mol_K": -144.4, "ωB97M-V_reaction_free_energy_at_1_bar_kJ_mol": {"100 °C": 167.7, "200 °C": 182.3, "300 °C": 196.6, "400 °C": 210.8}, "paths": [{"whole_spin": "singlet", "tries": 252, "path": "The lowest found. A lower one may exist.", "stages": [{"saddle_between": "the reactants' complex and the product, by descents on the potential, whose saddle is like this one", "imaginary_mode_cm-1": "1074i", "enthalpy_over_the_free_reactants_at_298_K_kJ_mol": {"ωB97M-V": 164.6, "PW6B95-D3(BJ)": 172.3, "PBE0-D3(BJ)": 162.6, "r²SCAN-D4": 139.6, "range": "32.7 kJ/mol, 20% of their mean size", "signs": "agree"}, "of_which_zero_point_kJ_mol": -4.4, "entropy_at_298_K_J_mol_K": -140.6, "parting": ["N–H 1.61 Å, order 0.37"], "forming": ["Rh–N 2.01 Å, order 0.70", "Rh–H 1.57 Å, order 0.66"], "charge_on_the_first_reactants_atoms_e": 0.09, "structure_Å": "Rh 0.00 0.00 0.00; C -1.42 -0.52 -1.23; O -2.18 -0.84 -2.00; C -0.56 1.78 0.07; O -0.89 2.86 0.14; O 0.75 -1.90 -0.11; C 0.64 -2.83 0.75; C -0.12 -2.91 1.91; H -0.04 -3.81 2.51; C -0.99 -1.88 2.38; O -1.26 -0.80 1.86; C -1.70 -2.20 3.73; F -2.50 -1.20 4.11; F -0.79 -2.39 4.70; F -2.43 -3.32 3.63; C 1.53 -4.04 0.38; F 1.20 -4.50 -0.83; F 1.43 -5.05 1.25; F 2.82 -3.66 0.34; N 1.72 0.44 0.95; H 2.16 1.35 0.92; H 2.42 -0.29 0.88; H 1.35 0.50 -0.62"}]}], "rates": {"°C": [100, 200, 300, 400], "log10_rate_constant_cm3_per_molecule_and_s": {"ωB97M-V": [-36.5, -31.6, -28.4, -26.0], "PW6B95-D3(BJ)": [-37.6, -32.5, -29.1, -26.6], "PBE0-D3(BJ)": [-36.2, -31.4, -28.2, -25.9], "r²SCAN-D4": [-33.0, -28.8, -26.1, -24.1], "range": [4.6, 3.7, 3.0, 2.5]}, "ωB97M-V_log10_chance_per_collision": [-27.2, -22.4, -19.2, -16.9], "ωB97M-V_limited_at_300_°C_by": "a saddle", "ωB97M-V_tunnelling_factor_at_the_highest_saddle": [2.2, 1.6, 1.4, 1.3]}, "doubts": ["A single product has to lose its energy in collisions, so at a reactor's low pressure the rate can be far lower, or the product may fall apart in another way."], "run_times": ["search over shapes, conformers and spins, with the learned potential OrbMol-v2, 3 runs (4 to 23 atoms): 12 to 149 s each on 4 vCPUs (AMD EPYC, Intel Xeon).", "ωB97X-D3(BJ) relaxations and vibrations, and single points in four functionals, in PySCF, 2 runs (19 to 23 atoms): 2,607 to 6,123 s each on 32 vCPUs (AMD EPYC, Intel Xeon).", "ωB97X-D3(BJ) relaxations and vibrations, and single points in four functionals, in PySCF (4 atoms): 16 s on 4 vCPUs (AMD EPYC).", "search for a reaction's path, with the learned potential OrbMol-v2, 3 runs (23 atoms): 856 to 1,040 s each on 16 vCPUs (AMD EPYC).", "ωB97X-D3(BJ) saddle search and vibrations, and single points in four functionals, in PySCF (23 atoms): 2,988 s on 32 vCPUs (AMD EPYC)."]}